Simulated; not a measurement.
{"material": "Fm-3m PbS(110) on Cmcm InVO₄(001)", "family": "junctions of semiconductors and insulators", "design": {"substrate": "InVO4", "film": "PbS", "fit": 1}, "method": "One abrupt interface between two stoichiometric slabs in vacuum, at 0 K, with the film strained to the substrate. Indices are on the axes of each space group's standard setting. Each crystal was relaxed beforehand in r²SCAN+rVV10 in VASP. The learned potential PET-MAD ranked its faces and endings, and with D3 chose the arrangement, and but for magnetic metals and some other magnets set the film's thinning and inner displacements and each slab's far face, which DFT holds as they are. r²SCAN+rVV10 in our DFT code (PAW, 480 eV, dipole correction) relaxed up to 6 Å on each side of the interface, and the same atoms of each slab alone, for up to three pairs of endings. The values are those of the pair with the highest work of separation less the cost of its two cuts, which is the potential's less what the bare slabs gain in DFT. Band edges are those of the unstrained bulk crystals in HSE06, plus any spin–orbit shift, lined up by the atoms' potentials in each slab's middle, and followed to the interface along any field there. The spin–orbit shifts of PbS are HSE06's own, on that build. They're how far the whole zone's edges move, against the mean potential, when the coupling is turned on. The spin–orbit shifts of InVO₄ are from r²SCAN in VASP.", "check_against_measurements": {"summary": "The valence offsets were compared with published measurements on 103 pairs, whatever face was measured, and the conduction offsets on 40, many of them derived from measured gaps. They were 0.91 and 0.93 eV off (root mean square). Half of the valence offsets were within 0.38 eV, but 19 missed by over 1 eV, and the worst by 3.9 eV. Sorted afterwards, those with a face that is said to be made neutral by a partly filled plane, or with a warning of a field, did no better than predicting no change, and those with a gap of over 6 eV were about 1.2 eV off. The work and the dipole are unchecked. About a fifth of the library was added after this comparison: most of its magnets, ordered alloys and semimetals, every crystal of over 24 atoms, and those with Pr, Nd or a noble gas.", "properties": {"valence offset": {"bar": "missed, with a mean error in a change of 0.92 eV, against a bar of 0.35 and 1.76 for predicting no change", "least_change_taken_as_resolved": "0.95 eV"}, "conduction offset": {"bar": "missed, with a mean error in a change of 0.70 eV, against a bar of 0.35 and 1.42 for predicting no change", "least_change_taken_as_resolved": "0.95 eV"}}}, "known_limit": "Our DFT code often warns that a k-mesh, which is shifted off Γ, lacks the crystal's symmetry. For 107 bulk crystals with that warning, the HSE06 gaps were within 0.1 eV of VASP's. Its effect on the slabs is untested.", "warnings": ["Nothing tests how far the two crystals would react in time, or whether this interface could be grown. Other faces, endings or oxygen contents can give very different values."], "caution": "Some of these results are doubtful; see the notes after them.", "substrate": {"formula": "InVO4", "space_group": "Cmcm", "lattice_lengths_A": [5.751, 8.446, 6.621], "face": "(001)", "cells_in_the_ending": 2, "outer_planes_before_relaxing": "InO₂, V₂O₄ at 1.7 Å", "on_the_relaxed_bare_face": "each element's outermost atom lies at a depth of 0.0 Å for O, 0.4 Å for In and 1.6 Å for V", "hse06_gap_eV": 4.65, "r2scan_rvv10_gap_without_spin_orbit_coupling_eV": 3.53, "spin_orbit_coupling_included": true, "bare_ionisation_energy_eV": 7.87, "bare_electron_affinity_eV": 3.23}, "film": {"formula": "PbS", "space_group": "Fm-3m", "lattice_lengths_A": [5.944, 5.944, 5.944], "face": "(110)", "cells_in_the_ending": 1, "outer_planes_before_relaxing": "PbS, PbS at 2.1 Å", "on_the_relaxed_bare_face": "each element's outermost atom lies at a depth of 0.0 Å for Pb and 0.1 Å for S", "note": "The lattice lengths are the unstrained crystal's, and the bare levels the strained film's.", "hse06_gap_eV": 0.3, "r2scan_rvv10_gap_without_spin_orbit_coupling_eV": 0.59, "spin_orbit_coupling_included": true, "bare_ionisation_energy_eV": 4.43, "bare_electron_affinity_eV": 4.13}, "fit": "4 cells of PbS(110) on 4 of InVO₄(001), with [1-11] along [1-10], in 97.2 Å² and 232 atoms; the film is strained by +0.5% and −3.2% in the plane and +0.5% along its normal", "values": {"valence_offset_eV": 3.4, "conduction_offset_eV": -0.94, "work_of_separation_J_per_m2": 1.03, "shortest_distance_across_A": 2.32, "interface_dipole_eV": -0.04, "alignment": "straddling (type I), with the lower conduction edge in PbS and the higher valence edge in PbS"}, "standard_errors": {}, "definitions": {"valence_offset_eV": "The film's valence edge less the substrate's.", "conduction_offset_eV": "The film's conduction edge less the substrate's.", "work_of_separation_J_per_m2": "The energy to part the interface into two relaxed slabs, with the film still strained.", "shortest_distance_across_A": "The shortest distance between an atom of the substrate and one of the film.", "interface_dipole_eV": "How far joining raises the film's levels against the substrate's, from where a common vacuum level puts them."}, "search": ["the learned potential PET-MAD, with D3's dispersion, relaxed 32 placings, and has a work of separation of 1.06 J/m² for this one", "InVO₄(001) is made neutral by a partly filled outer plane, and ends, before relaxing and in 2 cells of its face, in InO₂, V₂O₄ at 1.7 Å", "PbS ends, before relaxing and in one cell of its face, in PbS, PbS at 2.1 Å"], "other_endings": [], "bonding": "shortest distance across 2.32 Å (Pb–O, the film's atom first); contacts within 1.17 times their covalent radii and 0.7 Å of both atoms' shortest: Pb–O 5.1 per nm² at 2.32–2.47 Å, S–In 2.1 per nm² at 2.43 Å, Pb–In 2.1 per nm² at 2.97 Å", "structure": {"cell_A": [[-10.218, 0.0, 0.0], [3.745, -9.507, 0.0], [0.0, 0.0, 56.0]], "symbols": "In O O V O O V O O O O In In O O V O O V O O O O In In O O V O O V O O O O In In O O V O O V O O O O In In O O V O O V O O O O In In O O V O O V O O O O In In O O V O O V O O O O In In O O V O O V O O O O In In O O V O O V O O O O In In O O V O O V O O O O In In O O V O O V O O O O In In O O V O O V O O O O In Pb S Pb S Pb S Pb S Pb S Pb S Pb S Pb S Pb S Pb S Pb S Pb S Pb S Pb S Pb S Pb S Pb S Pb S Pb S Pb S Pb S Pb S Pb S Pb S Pb S Pb S Pb S Pb S Pb S Pb S Pb S Pb S Pb S Pb S Pb S Pb S Pb S Pb S Pb S Pb S Pb S Pb S Pb S Pb S", "substrate_atoms": 144, "positions_from_the_learned_potential_A": [[-8.17, -4.29, 7.0], [0.22, -3.48, 6.75], [-6.26, -3.8, 6.57], [-0.58, -2.94, 8.21], [-2.16, -3.46, 8.32], [-0.39, -1.13, 8.24], [-4.04, -7.77, 8.17], [-5.65, -8.04, 8.82], [-3.71, -6.13, 8.2], [0.13, -3.56, 9.57], [-4.89, -3.78, 9.21], [1.83, -4.74, 10.1], [-3.16, -4.76, 9.77], [-1.47, -5.92, 10.25], [-6.63, -5.89, 10.31], [-2.61, -1.74, 11.62], [-0.96, -1.08, 11.66], [-2.66, -3.5, 11.57], [-5.8, -6.44, 11.63], [-4.17, -5.76, 11.56], [-5.85, -8.22, 11.7], [-1.49, -5.94, 13.0], [-6.6, -5.94, 13.0], [1.87, -4.75, 13.28], [-3.24, -4.75, 13.28], [0.13, -3.56, 13.57], [-4.98, -3.56, 13.57], [-0.66, -3.03, 14.94], [-2.3, -3.7, 14.94], [-0.64, -1.26, 14.94], [-3.89, -7.78, 14.94], [-5.53, -8.45, 14.94], [-3.87, -6.01, 14.94], [0.13, -3.56, 16.31], [-4.98, -3.56, 16.31], [1.87, -4.75, 16.59], [-3.24, -4.75, 16.59], [-1.49, -5.94, 16.88], [-6.6, -5.94, 16.88], [-2.58, -1.72, 18.25], [-0.94, -1.05, 18.25], [-2.6, -3.49, 18.25], [-5.82, -6.48, 18.25], [-4.18, -5.81, 18.25], [-5.84, -8.25, 18.25], [-1.49, -5.94, 19.62], [-6.6, -5.94, 19.62], [1.87, -4.75, 19.9], [-3.24, -4.75, 19.9], [0.13, -3.56, 20.19], [-4.98, -3.56, 20.19], [-0.63, -3.03, 21.57], [-2.26, -3.74, 21.59], [-0.6, -1.26, 21.57], [-3.89, -7.78, 21.54], [-5.54, -8.4, 21.54], [-3.86, -6.02, 21.56], [0.16, -3.6, 22.92], [-4.94, -3.6, 22.92], [1.87, -4.82, 23.27], [-3.23, -4.82, 23.21], [-1.53, -6.01, 23.69], [-6.53, -5.84, 23.77], [-2.52, -1.74, 24.72], [-0.92, -1.15, 24.62], [-2.55, -3.51, 24.79], [-5.74, -6.4, 25.1], [-4.07, -5.75, 25.07], [-5.91, -8.16, 25.04], [-1.3, -6.14, 26.47], [-6.37, -5.77, 26.54], [-2.79, -4.68, 26.52], [-6.3, -9.05, 7.0], [2.09, -8.24, 6.75], [-4.39, -8.55, 6.57], [1.29, -7.69, 8.21], [-0.28, -8.21, 8.32], [1.48, -5.88, 8.24], [-5.92, -3.01, 8.17], [-7.53, -3.29, 8.82], [-5.58, -1.38, 8.2], [2.0, -8.32, 9.57], [-3.01, -8.54, 9.21], [3.71, -9.49, 10.1], [-5.03, -0.01, 9.77], [-3.34, -1.17, 10.25], [-8.5, -1.14, 10.31], [-0.74, -6.5, 11.62], [0.91, -5.83, 11.66], [-0.79, -8.25, 11.57], [-7.67, -1.69, 11.63], [-6.04, -1.01, 11.56], [-7.73, -3.47, 11.7], [-3.36, -1.19, 13.0], [-8.47, -1.19, 13.0], [0.0, 0.0, 13.28], [-5.11, -0.0, 13.28], [2.0, -8.32, 13.57], [-3.11, -8.32, 13.57], [1.22, -7.78, 14.94], [-0.42, -8.45, 14.94], [1.24, -6.01, 14.94], [-5.77, -3.03, 14.94], [-7.41, -3.7, 14.94], [-5.75, -1.26, 14.94], [2.0, -8.32, 16.31], [-3.11, -8.32, 16.31], [0.0, 0.0, 16.59], [-5.11, -0.0, 16.59], [-3.36, -1.19, 16.88], [-8.47, -1.19, 16.88], [-0.71, -6.48, 18.25], [0.93, -5.81, 18.25], [-0.73, -8.25, 18.25], [-7.69, -1.72, 18.25], [-6.05, -1.05, 18.25], [-7.71, -3.49, 18.25], [-3.36, -1.19, 19.62], [-8.47, -1.19, 19.62], [0.0, 0.0, 19.9], [-5.11, -0.0, 19.9], [2.0, -8.32, 20.19], [-3.11, -8.32, 20.19], [1.22, -7.79, 21.55], [-0.43, -8.45, 21.57], [1.26, -6.03, 21.57], [-5.75, -3.06, 21.57], [-7.37, -3.77, 21.61], [-5.75, -1.28, 21.56], [2.0, -8.29, 22.93], [-3.14, -8.3, 22.94], [-6.45, -9.38, 23.2], [-1.41, -9.49, 23.18], [-3.42, -1.2, 23.45], [-8.51, -1.12, 23.46], [-0.63, -6.61, 24.95], [0.94, -6.0, 24.82], [-0.77, -8.4, 24.97], [-7.79, -1.71, 24.82], [-6.11, -1.08, 24.82], [-7.74, -3.44, 24.83], [-3.1, -1.13, 26.2], [-8.6, -1.28, 26.24], [-5.03, -0.4, 26.48], [-7.39, -3.61, 49.43], [1.18, -6.02, 49.34], [-7.29, -7.19, 47.51], [-5.66, -4.82, 47.6], [-7.42, -3.63, 45.19], [1.19, -6.0, 45.16], [-7.28, -7.2, 43.17], [-5.67, -4.82, 43.17], [-7.41, -3.63, 41.06], [1.19, -6.01, 41.06], [-7.28, -7.2, 38.95], [-5.67, -4.82, 38.95], [-7.41, -3.63, 36.83], [1.19, -6.01, 36.83], [-7.28, -7.2, 34.72], [-5.67, -4.82, 34.72], [-7.48, -3.6, 32.54], [1.13, -5.98, 32.72], [-7.34, -7.24, 30.67], [-5.62, -4.91, 30.44], [-7.79, -4.02, 27.15], [1.24, -6.04, 28.7], [-0.67, -1.23, 49.43], [-2.32, -3.64, 49.34], [-0.56, -4.82, 47.51], [-9.16, -2.44, 47.6], [-0.69, -1.26, 45.19], [-2.3, -3.63, 45.16], [-0.56, -4.82, 43.17], [-9.16, -2.44, 43.17], [-0.68, -1.25, 41.06], [-2.3, -3.63, 41.06], [-0.56, -4.82, 38.95], [-9.16, -2.44, 38.95], [-0.68, -1.25, 36.83], [-2.3, -3.63, 36.83], [-0.56, -4.82, 34.72], [-9.16, -2.44, 34.72], [-0.62, -1.28, 32.52], [-2.32, -3.59, 32.66], [-0.58, -4.64, 30.4], [-9.12, -2.42, 30.6], [-0.31, -0.11, 26.72], [-2.02, -3.26, 28.34], [-3.9, -5.98, 49.43], [-5.55, -8.4, 49.34], [-7.54, -0.06, 47.51], [-2.17, -7.2, 47.6], [-3.92, -6.01, 45.19], [-5.54, -8.38, 45.16], [-7.54, -0.07, 43.17], [-2.17, -7.2, 43.17], [-3.92, -6.01, 41.06], [-5.54, -8.38, 41.06], [-7.54, -0.07, 38.95], [-2.17, -7.2, 38.95], [-3.92, -6.01, 36.83], [-5.54, -8.38, 36.83], [-7.54, -0.07, 34.72], [-2.17, -7.2, 34.72], [-3.95, -5.95, 32.66], [-5.43, -8.43, 32.69], [-7.44, -0.26, 30.45], [-2.23, -7.1, 30.28], [-4.29, -6.2, 28.59], [-5.49, -8.42, 28.81], [-0.41, -8.36, 49.43], [-5.81, -1.27, 49.34], [-4.05, -2.44, 47.51], [-2.43, -0.07, 47.6], [-0.43, -8.39, 45.19], [-5.79, -1.25, 45.16], [-4.05, -2.44, 43.17], [-2.43, -0.07, 43.17], [-0.43, -8.38, 41.06], [-5.79, -1.25, 41.06], [-4.05, -2.44, 38.95], [-2.43, -0.07, 38.95], [-0.43, -8.38, 36.83], [-5.79, -1.25, 36.83], [-4.05, -2.44, 34.72], [-2.43, -0.07, 34.72], [-0.42, -8.44, 32.64], [-5.74, -1.3, 32.71], [-3.99, -2.46, 30.21], [1.06, -9.44, 30.36], [-0.38, -7.99, 28.58], [-5.99, -1.75, 28.27]], "relaxed_positions_A": [[-8.17, -4.29, 7.0], [0.22, -3.48, 6.75], [-6.26, -3.8, 6.57], [-0.58, -2.94, 8.21], [-2.16, -3.46, 8.32], [-0.39, -1.13, 8.24], [-4.04, -7.77, 8.17], [-5.65, -8.04, 8.82], [-3.71, -6.13, 8.2], [0.13, -3.56, 9.57], [-4.89, -3.78, 9.21], [1.83, -4.74, 10.1], [-3.16, -4.76, 9.77], [-1.47, -5.92, 10.25], [-6.63, -5.89, 10.31], [-2.61, -1.74, 11.62], [-0.96, -1.08, 11.66], [-2.66, -3.5, 11.57], [-5.8, -6.44, 11.63], [-4.17, -5.76, 11.56], [-5.85, -8.22, 11.7], [-1.49, -5.94, 13.0], [-6.6, -5.94, 13.0], [1.87, -4.75, 13.28], [-3.24, -4.75, 13.28], [0.13, -3.56, 13.57], [-4.98, -3.56, 13.57], [-0.66, -3.03, 14.94], [-2.3, -3.7, 14.94], [-0.64, -1.26, 14.94], [-3.89, -7.78, 14.94], [-5.53, -8.45, 14.94], [-3.87, -6.01, 14.94], [0.13, -3.56, 16.31], [-4.98, -3.56, 16.31], [1.87, -4.75, 16.59], [-3.24, -4.75, 16.59], [-1.49, -5.94, 16.88], [-6.6, -5.94, 16.88], [-2.58, -1.72, 18.25], [-0.94, -1.05, 18.25], [-2.6, -3.49, 18.25], [-5.82, -6.48, 18.25], [-4.18, -5.81, 18.25], [-5.84, -8.25, 18.25], [-1.49, -5.94, 19.62], [-6.6, -5.94, 19.62], [1.87, -4.75, 19.9], [-3.24, -4.75, 19.9], [0.13, -3.56, 20.19], [-4.98, -3.56, 20.19], [-0.64, -3.03, 21.56], [-2.28, -3.73, 21.57], [-0.61, -1.25, 21.56], [-3.9, -7.78, 21.54], [-5.55, -8.39, 21.53], [-3.88, -6.01, 21.55], [0.15, -3.6, 22.91], [-4.96, -3.59, 22.91], [1.87, -4.82, 23.27], [-3.23, -4.82, 23.2], [-1.53, -6.02, 23.62], [-6.52, -5.83, 23.71], [-2.53, -1.74, 24.67], [-0.92, -1.16, 24.59], [-2.55, -3.51, 24.75], [-5.74, -6.4, 25.07], [-4.07, -5.76, 25.03], [-5.92, -8.16, 25.0], [-1.31, -6.11, 26.4], [-6.38, -5.77, 26.49], [-2.79, -4.65, 26.51], [-6.3, -9.05, 7.0], [2.09, -8.24, 6.75], [-4.39, -8.55, 6.57], [1.29, -7.69, 8.21], [-0.28, -8.21, 8.32], [1.48, -5.88, 8.24], [-5.92, -3.01, 8.17], [-7.53, -3.29, 8.82], [-5.58, -1.38, 8.2], [2.0, -8.32, 9.57], [-3.01, -8.54, 9.21], [3.71, -9.49, 10.1], [-5.03, -0.01, 9.77], [-3.34, -1.17, 10.25], [-8.5, -1.14, 10.31], [-0.74, -6.5, 11.62], [0.91, -5.83, 11.66], [-0.79, -8.25, 11.57], [-7.67, -1.69, 11.63], [-6.04, -1.01, 11.56], [-7.73, -3.47, 11.7], [-3.36, -1.19, 13.0], [-8.47, -1.19, 13.0], [0.0, 0.0, 13.28], [-5.11, 0.0, 13.28], [2.0, -8.32, 13.57], [-3.11, -8.32, 13.57], [1.22, -7.78, 14.94], [-0.42, -8.45, 14.94], [1.24, -6.01, 14.94], [-5.77, -3.03, 14.94], [-7.41, -3.7, 14.94], [-5.75, -1.26, 14.94], [2.0, -8.32, 16.31], [-3.11, -8.32, 16.31], [0.0, 0.0, 16.59], [-5.11, 0.0, 16.59], [-3.36, -1.19, 16.88], [-8.47, -1.19, 16.88], [-0.71, -6.48, 18.25], [0.93, -5.81, 18.25], [-0.73, -8.25, 18.25], [-7.69, -1.72, 18.25], [-6.05, -1.05, 18.25], [-7.71, -3.49, 18.25], [-3.36, -1.19, 19.62], [-8.47, -1.19, 19.62], [0.0, 0.0, 19.9], [-5.11, 0.0, 19.9], [2.0, -8.32, 20.19], [-3.11, -8.32, 20.19], [1.21, -7.78, 21.54], [-0.44, -8.44, 21.55], [1.25, -6.02, 21.55], [-5.76, -3.05, 21.56], [-7.38, -3.75, 21.59], [-5.77, -1.27, 21.54], [1.99, -8.28, 22.92], [-3.15, -8.3, 22.93], [-6.45, -9.37, 23.2], [-1.41, -9.5, 23.17], [-3.42, -1.2, 23.39], [-8.5, -1.12, 23.42], [-0.64, -6.62, 24.9], [0.94, -6.03, 24.76], [-0.78, -8.4, 24.94], [-7.79, -1.7, 24.8], [-6.12, -1.08, 24.79], [-7.75, -3.43, 24.81], [-3.13, -1.14, 26.13], [-8.6, -1.25, 26.2], [-5.06, -0.39, 26.47], [-7.38, -3.61, 49.38], [1.19, -6.02, 49.29], [-7.27, -7.2, 47.46], [-5.65, -4.83, 47.55], [-7.4, -3.64, 45.14], [1.21, -6.01, 45.11], [-7.27, -7.2, 43.12], [-5.65, -4.82, 43.12], [-7.39, -3.63, 41.01], [1.21, -6.01, 41.01], [-7.27, -7.2, 38.9], [-5.65, -4.82, 38.9], [-7.39, -3.63, 36.79], [1.21, -6.01, 36.79], [-7.27, -7.2, 34.67], [-5.65, -4.82, 34.67], [-7.45, -3.61, 32.53], [1.16, -6.0, 32.65], [-7.33, -7.26, 30.64], [-5.65, -4.9, 30.39], [-7.8, -4.02, 27.17], [1.26, -6.08, 28.66], [-0.65, -1.23, 49.38], [-2.3, -3.65, 49.29], [-0.54, -4.82, 47.46], [-9.14, -2.45, 47.55], [-0.67, -1.26, 45.14], [-2.28, -3.63, 45.11], [-0.54, -4.82, 43.12], [-9.14, -2.45, 43.12], [-0.67, -1.26, 41.01], [-2.29, -3.63, 41.01], [-0.54, -4.82, 38.9], [-9.14, -2.45, 38.9], [-0.67, -1.26, 36.79], [-2.29, -3.63, 36.79], [-0.54, -4.82, 34.67], [-9.14, -2.45, 34.67], [-0.58, -1.29, 32.52], [-2.29, -3.61, 32.59], [-0.54, -4.63, 30.38], [-9.11, -2.42, 30.56], [-0.32, -0.1, 26.73], [-1.95, -3.22, 28.28], [-3.89, -5.99, 49.38], [-5.54, -8.4, 49.29], [-7.52, -0.07, 47.46], [-2.16, -7.2, 47.55], [-3.91, -6.01, 45.14], [-5.52, -8.38, 45.11], [-7.52, -0.07, 43.12], [-2.16, -7.2, 43.12], [-3.9, -6.01, 41.01], [-5.52, -8.39, 41.01], [-7.52, -0.07, 38.9], [-2.16, -7.2, 38.9], [-3.9, -6.01, 36.79], [-5.52, -8.39, 36.79], [-7.52, -0.07, 34.67], [-2.16, -7.2, 34.67], [-3.93, -5.96, 32.66], [-5.39, -8.46, 32.61], [-7.42, -0.28, 30.44], [-2.25, -7.07, 30.28], [-4.28, -6.17, 28.58], [-5.44, -8.42, 28.76], [-0.4, -8.36, 49.38], [-5.79, -1.27, 49.29], [-4.03, -2.44, 47.46], [-2.41, -0.07, 47.55], [-0.42, -8.39, 45.14], [-5.77, -1.25, 45.11], [-4.03, -2.45, 43.12], [-2.41, -0.07, 43.12], [-0.41, -8.39, 41.01], [-5.78, -1.26, 41.01], [-4.03, -2.45, 38.9], [-2.41, -0.07, 38.9], [-0.41, -8.39, 36.79], [-5.78, -1.26, 36.79], [-4.03, -2.45, 34.67], [-2.41, -0.07, 34.67], [-0.41, -8.44, 32.65], [-5.72, -1.32, 32.63], [-3.95, -2.47, 30.22], [1.01, -9.42, 30.27], [-0.43, -7.98, 28.55], [-5.95, -1.84, 28.21]], "largest_force_eV_per_A": 0.05}, "notes_on_the_results": {"warnings": ["InVO₄'s bare levels, and so the dipole, are those of its partly filled plane, and may be far from a real surface's. So may the line-up, where the crystals hardly bond.", "Spin–orbit coupling may close or invert PbS's gap, so its edges may be out by a few tenths of an eV.", "The joined cell has rearranged, moving an atom of Pb in PbS by 2.0 Å, and another search could end elsewhere.", "The crystals have begun to react or mix, and the values include that. These atoms have lost at least half of their shortest bonds to their own crystal, and are bonded to the other: 2 Pb of PbS (from S to O) and 1 S of PbS (from Pb to In).", "Alone, the slab of InVO₄ has rearranged, moving an atom of O by 1.3 Å. Its bare levels are that slab's, and the work is measured against it.", "The comparison with measurements had no search of the whole zone, and took every spin–orbit shift from r²SCAN, so it doesn't test how the edges of PbS are found here."]}, "run_times": ["structure search with the learned potential PET-MAD and D3 (232 atoms): 508 s on 16 vCPUs (AMD EPYC).", "r²SCAN+rVV10 potentials and edges of a bulk crystal in our DFT code, 2 runs (2 to 12 atoms): 5 to 9 s each on 16 vCPUs (AMD EPYC).", "HSE06 band edges of a bulk crystal in our DFT code, 2 runs (2 to 12 atoms): 8 to 11 s each on 16 vCPUs (AMD EPYC, Intel Xeon).", "r²SCAN+rVV10 relaxation of a slab in our DFT code, 3 runs (88 to 232 atoms): 76 to 685 s each on 16 vCPUs (AMD EPYC).", "r²SCAN+rVV10 single point of a slab in our DFT code, 3 runs (88 to 232 atoms): 25 to 230 s each on 16 vCPUs (AMD EPYC, Intel Xeon).", "HSE06 band edges of InVO₄, at listed points and over the zone, in our DFT code (12 atoms): 16 s on 16 vCPUs (AMD EPYC).", "HSE06 band edges of PbS, at listed points and over the zone, in our DFT code (2 atoms): 9 s on 16 vCPUs (AMD EPYC).", "HSE06 band edges of PbS over the zone, without and with spin–orbit coupling, each started from r²SCAN, in our DFT code (2 atoms): 54 s on 16 vCPUs (Intel Xeon)."]}